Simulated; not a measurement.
{"formula": "Mn6AlGe", "space_group": "Pm-3", "property": "magnetocrystalline anisotropy and orbital moments", "method": {"name": "r²SCAN with spin–orbit coupling, in the projected form, by second variation, summed by tetrahedra, without the spins' canting", "program": "dft", "known_error": "On 20 ferromagnetic metals in our tests, given their measured structures and orders, it had the measured easy direction for 16 and the anisotropy constant within a factor of two for 10, but another order can reverse its sign. r²SCAN has no unique form for spins that can tilt. On 60 random magnets with small cells, in the DFT code but with smearing, older PAW data and coarser k-meshes, the spin–orbit part in its multicollinear form, which we trust less, differed from the projected form's by a median of 21%, and had the other sign for 6."}, "notes": ["In the calculated order, spins are opposed in all of the Mn–Mn pairs at 2.34 Å and in none at 2.50 Å. The real crystal's pattern can be another.", "The anisotropy is for 0 K, and includes the dipolar energy. We haven't tested the orbital moments against measurements.", "The remaining notes are on the crystal's structure and ground state.", "r²SCAN can give a metal moments that are too large, or that the real one lacks, and can choose the wrong order.", "r²SCAN's large moments on Mn made several metals' volumes over 5% too large in our tests."], "caution": "The crystal's structure or ground state is in some doubt; see the notes after the results.", "structure": {"cell": {"a": 4.842}, "sites": [["Mn", "6f", 0.2583, 0, 0.5], ["Al", "1a", 0, 0, 0], ["Ge", "1b", 0.5, 0.5, 0.5]], "relaxed_in": "r²SCAN", "starting_structure": "a guess, made by putting other elements into another crystal's structure, and relaxing or resizing it with learned potentials"}, "values": {"anisotropy_constant_MJ_per_m3": -1.19, "anisotropy_energy_meV_per_magnetic_atom": -0.14, "easy_plane_at_right_angles_to": "[111]", "direction_is_clear_of_the_k_point_error": true, "orbital_moments_μB": {"spins along [111]": {"Mn": 0.01}, "spins along [2 −1 −1]": {"Mn": 0.009}}}, "ground_state": {"method": "r²SCAN", "program": "dft", "energy_above_hull_meV_per_atom": 74, "magnetic_order": "antiferromagnetic"}, "notes_on_the_results": {"notes": ["Spin–orbit coupling is added to the collinear state by second variation. In r²SCAN the spin moments within atomic spheres are Mn ±3.32 μB.", "The spins lie in the plane at right angles to [111]. Along [111] they cost 0.140 meV per magnetic atom more, so K = −1.19 MJ/m³, to within about 0.01 from the k-points and how they are summed. The order has less symmetry than the crystal, and these directions are for one of its domains.", "In meV per magnetic atom, the energy along [2 −1 −1] less that along [111] is made of −0.047 from spin–orbit coupling in second variation with smearing, −0.002 from removing the smearing and −0.091 from the dipolar fields between the atoms (without a sample's shape). Half the change in each element's spin–orbit energy is Mn −0.037, Al +0.000, Ge −0.011. That splits what two elements cause together equally between them, and would add up to the first part if second order were exact.", "Orbital moments are means over a site's atoms, projected on orthogonalised (Löwdin) atomic orbitals, in second variation, and positive where parallel to the atom's spin.", "The dipolar part is summed over the spin density of the run without spin–orbit coupling. It leaves out each atom's field on itself, taking an atom to be all the points that lie nearest to it. With touching spheres as the atoms, it would be −0.087 meV per magnetic atom, in place of −0.091.", "In its projected form, r²SCAN sees the spin density only along the direction that is being tested, so a tilt of the spins away from that direction has no exchange field. Symmetry lets the spins cant when they lie along some of these directions. The projected form leaves out the energy of that canting, which can exceed the whole anisotropy, and reverse its sign.", "The finest k-mesh has 1,728 points. The directions' energies are summed on it by tetrahedra, which have no smearing but converge more slowly with the k-mesh. The density, the spin and orbital moments and the elements' shares have a Gaussian smearing of 0.1 eV. The PAW data and the cutoff, of 528 eV, are the defaults of the DFT code.", "The remaining notes are on the crystal's structure and ground state.", "In its magnetic order, a distortion strains the crystal by up to 0.6% and shifts atoms by up to 0.02 Å, which is averaged out in the structure that is given."]}, "run_times": {"this_property": ["r²SCAN single point (16 atoms, 6×6×6 k-mesh, spin-polarised): 47 s on 8 vCPUs (Intel Xeon).", "NumPy and SciPy, dipolar sum over the spin density: 10 s on 8 vCPUs (Intel Xeon).", "r²SCAN single point with force-theorem magnetic anisotropy, continued from the converged state (16 atoms, 6×6×6 k-mesh, 12×12×12 k-mesh for the non-self-consistent bands, spin-polarised): 15 min on 8 vCPUs (Intel Xeon).", "Together these used 2.2 vCPU-hours."]}}